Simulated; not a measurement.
{"material": "Pnma LaYO₃(110) on P-3m1 Bi₄GeTe₇(0001)", "family": "junctions of semiconductors and insulators", "design": {"substrate": "Bi4GeTe7", "film": "LaYO3", "fit": 1}, "method": "Our DFT code. r²SCAN+rVV10 with PAW at 480 eV and a dipole correction, on two stoichiometric slabs that meet at one interface, in vacuum. A metal's slab is about 12 Å thick, and another's about 18 to 22 Å, or less in the densest crystals. The learned potential PET-MAD, with D3, thins the strained film, relaxes each slab's far face, and searches the placings of a few stored endings. It moves a magnetic metal, and some other magnets, only as a whole, and those thin as a usual metal does. For up to three pairs of endings, DFT then relaxes up to 6 Å on each side of the interface, with the rest of the film rigid, and the same atoms of each slab alone. The values are those of the pair with the highest work of separation less the cost of its two cuts, which is the potential's less what the bare slabs gain in DFT. Band edges are the unstrained bulk crystals' in HSE06, plus spin–orbit shifts from r²SCAN in VASP where an element is as heavy as Cu (in a magnet, only with Se, Br, Te or I). They are lined up by the atoms' potentials in each slab's middle, and followed to the interface along any field there. Where a metal's carriers enter r²SCAN's own bands, they are read just behind the relaxed atoms. The crystals were relaxed once beforehand in VASP's r²SCAN+rVV10, and PET-MAD ranked their faces.", "check_against_measurements": {"summary": "The valence offsets were compared with published measurements on 103 pairs, whatever face was measured, and the conduction offsets on 40, many of them derived from measured gaps. They were 0.91 and 0.93 eV off (root mean square). Half of the valence offsets were within 0.38 eV, but 19 missed by over 1 eV, and the worst by 3.9 eV. Sorted afterwards, those with a face that is said to be made neutral by a partly filled plane, or with a warning of a field, did no better than predicting no change, and those with a gap of over 6 eV were about 1.2 eV off. The work and the dipole are unchecked. About a fifth of the library was added after this comparison: most of its magnets, ordered alloys and semimetals, every crystal of over 24 atoms, and those with Pr, Nd or a noble gas.", "properties": {"valence offset": {"bar": "missed, with a mean error in a change of 0.92 eV, against a bar of 0.35 and 1.76 for predicting no change", "least_change_taken_as_resolved": "0.95 eV"}, "conduction offset": {"bar": "missed, with a mean error in a change of 0.70 eV, against a bar of 0.35 and 1.42 for predicting no change", "least_change_taken_as_resolved": "0.95 eV"}}}, "no_result": "The band edges of bulk Bi₄GeTe₇ couldn't be calculated, so no DFT was run on the interface. The electrons did not reach self-consistency.", "run_times": ["r²SCAN+rVV10 potentials and edges of a bulk crystal in our DFT code, 2 runs (12 to 20 atoms): 7 to 8 s each on 16 vCPUs (AMD EPYC).", "HSE06 band edges of a bulk crystal in our DFT code (12 atoms): 29 s on 16 vCPUs (AMD EPYC).", "HSE06 band edges of a bulk crystal in our DFT code (20 atoms): 29 s on 60 vCPUs (AMD EPYC).", "structure search with the learned potential PET-MAD and D3 (244 atoms): 422 s on 16 vCPUs (AMD EPYC)."]}